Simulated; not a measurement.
{"series": "Se at the grain boundaries of Cu (fcc)", "what_changes": "the boundary", "about": "These values are gathered from the members' own records, and the series may have further members that aren't given here. A pair of members is compared in the methods that have both. The methods disagree on it if two put it in opposite orders, each by more than any stated margin, and it's otherwise too close to tell if one is within that margin. Signs are counted likewise. A percentage is null where the mean size is within the margin. Agreement between methods doesn't show that they're right.", "quantities": [{"quantity": "segregation energy, in eV: the guest's lowest form at the boundary less its lowest in the bulk, so negative where it's bound", "methods_and_checks": ["r²SCAN relaxations, from a learned potential's search, with the other methods as single points on those structures, scaled to their own lattices. They're at 0 K, with one guest in a small periodic cell. In our tests on 14 cases in metals, twice the area moved the lowest segregation energy by 0.04 eV on average (6% of the mean size, and at most 0.20 eV), and the change in the work of separation by 0.05 eV on average (5% of the mean size, and at most 0.39 eV). Harder searches on other potentials found a form over 0.05 eV lower, in the bulk or at the boundary, in none of 40 random cases, and on the faces in 1 of 40. This sort missed its lab check, of segregation energies in metals. Differences between guests' enthalpies in one metal were off by 0.43 eV, or 139% of their measured size. The median of three of our higher-energy boundaries stood for a polycrystal. Ours is the lowest site's energy at 0 K, while a measurement is made hot, and averages over many sites."], "members": [{"member": "Σ9 (221)[1-10] symmetric tilt boundary", "r²SCAN": -0.64, "PBEsol": -0.56, "RPBE": -0.49}, {"member": "Σ5 (310)[001] symmetric tilt boundary", "r²SCAN": -0.92, "PBEsol": -0.81, "RPBE": -0.73}, {"member": "Σ5 (210)[001] symmetric tilt boundary", "r²SCAN": -0.95, "PBEsol": -0.85, "RPBE": -0.77}], "agreement": {"margin": 0.05, "all methods": {"on_each_member's_sign": {"agree": 3, "disagree": 0}, "on_each_pair's_order": {"agree": 2, "disagree": 0, "too_close_to_tell": 1}}, "PBEsol against r²SCAN": {"on_each_member's_sign": {"agree": 3, "disagree": 0}, "on_each_pair's_order": {"agree": 2, "disagree": 0, "too_close_to_tell": 1}, "mean_difference": 0.0967, "mean_absolute_difference_as_percent_of_the_mean_size": 11.6, "mean_absolute_difference_in_changes_between_members_as_percent_of_their_mean_size": 9.7}, "RPBE against r²SCAN": {"on_each_member's_sign": {"agree": 3, "disagree": 0}, "on_each_pair's_order": {"agree": 2, "disagree": 0, "too_close_to_tell": 1}, "mean_difference": 0.173, "mean_absolute_difference_as_percent_of_the_mean_size": 20.7, "mean_absolute_difference_in_changes_between_members_as_percent_of_their_mean_size": 12.9}}}, {"quantity": "change in the ideal work of separation, in eV for each guest, when the boundary is parted into two free faces, with the guest in its lowest form on or just under either face", "methods_and_checks": ["r²SCAN relaxations, from a learned potential's search, with the other methods as single points on those structures, scaled to their own lattices. They're at 0 K, with one guest in a small periodic cell. In our tests on 14 cases in metals, twice the area moved the lowest segregation energy by 0.04 eV on average (6% of the mean size, and at most 0.20 eV), and the change in the work of separation by 0.05 eV on average (5% of the mean size, and at most 0.39 eV). Harder searches on other potentials found a form over 0.05 eV lower, in the bulk or at the boundary, in none of 40 random cases, and on the faces in 1 of 40. This sort passed its lab check, of the sign of a guest's effect on cohesion in metals. Most of those measurements are loose, and the size of the change is unchecked."], "members": [{"member": "Σ9 (221)[1-10] symmetric tilt boundary", "r²SCAN": -2.06, "PBEsol": -1.87, "RPBE": -1.74}, {"member": "Σ5 (310)[001] symmetric tilt boundary", "r²SCAN": -1.97, "PBEsol": -1.82, "RPBE": -1.63}, {"member": "Σ5 (210)[001] symmetric tilt boundary", "r²SCAN": -1.94, "PBEsol": -1.78, "RPBE": -1.6}], "agreement": {"margin": 0.05, "all methods": {"on_each_member's_sign": {"agree": 3, "disagree": 0}, "on_each_pair's_order": {"agree": 1, "disagree": 0, "too_close_to_tell": 2}}, "PBEsol against r²SCAN": {"on_each_member's_sign": {"agree": 3, "disagree": 0}, "on_each_pair's_order": {"agree": 1, "disagree": 0, "too_close_to_tell": 2}, "mean_difference": 0.167, "mean_absolute_difference_as_percent_of_the_mean_size": 8.4, "mean_absolute_difference_in_changes_between_members_as_percent_of_their_mean_size": 33.3}, "RPBE against r²SCAN": {"on_each_member's_sign": {"agree": 3, "disagree": 0}, "on_each_pair's_order": {"agree": 2, "disagree": 0, "too_close_to_tell": 1}, "mean_difference": 0.333, "mean_absolute_difference_as_percent_of_the_mean_size": 16.8, "mean_absolute_difference_in_changes_between_members_as_percent_of_their_mean_size": 16.7}}}]}